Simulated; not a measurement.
{"formula": "LuSeF", "space_group": "Pnma", "property": "band gap", "method": {"name": "HSE06, without phonons or spin–orbit coupling, but for the values that name the coupling", "program": "dft", "known_error": "In our tests on 150 semiconductors to which it gave 1 to 4 eV, HSE06 missed the measured gap by 0.3 eV on average, and was up to about 1 eV too narrow in ionic ones."}, "notes": ["In our tests on 16 gaps under 4 eV, HSE06 with the coupling was 0.2 eV narrower than measured on average, and it can be 1 eV narrower in an ionic crystal.", "Coordinates of k are in the reciprocal axes of the conventional cell."], "caution": "The crystal's structure or ground state is in some doubt; see the notes after the results.", "structure": {"cell": {"a": 9.738, "b": 4.022, "c": 6.2}, "sites": [["Lu", "4c", 0.078, 0.25, 0.2347], ["Se", "4c", 0.3331, 0.25, 0.0347], ["F", "4c", 0.4681, 0.25, 0.5928]], "relaxed_in": "r²SCAN", "starting_structure": "a guess, made by putting other elements into another crystal's structure, and relaxing or resizing it with learned potentials"}, "values": {"band_gap_eV": 3.95, "gap_type": "indirect", "valence_top_at": "Γ", "conduction_bottom_at": "zone-boundary point k = (0, 0.5, 0.5)", "least_direct_gap_eV": 4.25, "least_direct_gap_at": "Γ", "band_gap_with_spin_orbit_eV": 3.85}, "ground_state": {"method": "r²SCAN", "program": "dft", "energy_above_hull_meV_per_atom": 0, "band_gap_eV": 3.34, "magnetic_order": "none"}, "notes_on_the_results": {"notes": ["The gap with spin–orbit coupling is HSE06's, less the 0.10 eV that the coupling takes from the gap in r²SCAN on this structure.", "The remaining notes are on the crystal's structure and ground state.", "Only estimates put some other structures of this formula higher, so one may still be lower. They rest partly on a stored DFT result in the DFT code's r²SCAN+rVV10, shifted by a fit to the scale of the DFT code's r²SCAN, and partly on a structure that a learned potential relaxed, and DFT didn't."]}, "run_times": {"this_property": ["HSE06 single point with band energies (12 atoms, 30 k-points, bands at 7 k-points): 28 s on 16 vCPUs (Intel Xeon).", "r²SCAN+SOC single point with band energies (12 atoms, 36 k-points, with a search for the band edges over many further k-points): 16 s on 16 vCPUs (Intel Xeon).", "Together these used 12 vCPU-minutes.", "Of these, the runs added for a study of the band edges with spin–orbit coupling (methods run: r²SCAN+SOC) used 4.3 vCPU-minutes.", "A calculation may also rest on runs that weren't added for it."]}}